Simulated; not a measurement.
{"title": "Diffusion of W through Ta₅N₆, as an interstitial", "series": ["Guests in Ta₅N₆, between the sites", "W in conducting nitrides, between the sites"], "method": "Plane-wave PAW DFT in our DFT code, in a neutral periodic cell of the ideal crystal, of fixed size, at 0 K, with no zero-point energy or spin–orbit coupling. The learned potentials PET-MAD-S 1.6 and PET-OMat-S 1.0 proposed starting structures, and give none of the values. r²SCAN relaxed them with quicker settings: a 2×2×1 k-mesh, a smearing of 0.2 eV, coarser grids, larger cores for a host's late metals, and plane waves that fade out around 390 eV. r²SCAN's energies are single points at those structures, on a 7×7×3 mesh (interpolated from a coarser one) with that cutoff at 510 eV and a search for lower electronic and magnetic states, and are extrapolated from a smearing of 0.1 eV to none. PBEsol, RPBE and optB86b-vdW gave single points on the coarse mesh, with spin only where r²SCAN has moments and with those structures stretched to each one's own lattice, and take r²SCAN's correction for the mesh. Tantalum has 13 valence electrons. ", "search": "As the barrier was high, each potential led a search of its own. In the one that is kept, the potential found 43 forms and tried 156 paths between them. Over both, r²SCAN made 54 relaxations, screened the saddles that could matter by single points, and made 28 climbing-image elastic bands, from bent starts. No saddle's vibrations were calculated. The search lets the guest push out a host atom that stays near, but adds no other defect to the ideal crystal. This is diffusion through the perfect lattice, while in a real film grain boundaries are often much faster.", "definitions": "The migration barrier is the highest saddle of the lowest path found on which the guest can travel without end, over the defect's lowest form. The highest saddle over the guest's own element is the solution energy plus the barrier. The guest comes from body-centred cubic W. A relaxation volume is by how much the defect would swell the crystal at a fixed shape (which the bulk modulus also assumes), and directions are on the conventional cell's three axes.", "known_errors": "Interstitials' barriers in compounds haven't been checked against measurements. In tests, a final mesh 1.6 times as dense moved 9 barriers by 0.01 eV on average (0.4% of their size, and 0.03 eV at most), and 21 vacancies' formation energies by 0.03 eV on average (1.4% of their size, and 0.13 eV at most). Cells of twice the size moved 14 barriers by 0.09 eV on average (3.0% of their size, and 0.39 eV at most), and 12 vacancies' formation energies by 0.07 eV on average (2.3% of their size, and 0.29 eV at most). VASP in our DFT code's place moved 7 barriers by 0.01 eV on average (0.3% of their size, and 0.02 eV at most), and 4 vacancies' formation energies by 0.01 eV on average (0.3% of their size, and 0.02 eV at most). The search can miss a lower path or form. Of 53 routes that a test searched again, twice as hard and with other potentials, 4 ended with a saddle or a resting form over 0.1 eV lower, and 2 with one that much higher, by up to 23% of the barrier. ", "host": {"name": "Ta₅N₆", "structure": "Nb₅N₆ type, with ordered metal vacancies", "space_group": "P6_3/mcm (193)", "r²SCAN lattice constants, Å": [5.186, 5.186, 10.42], "r²SCAN bulk modulus, GPa": 306, "supercell": "176 sites, at least 10.37 Å from their images", "formation energy, eV per atom": {"r²SCAN": -1.3, "PBEsol": -1.31, "RPBE": -0.93, "optB86b-vdW": -1.3}, "r²SCAN mean Bader charges, e": {"Ta": 2.05, "N": -1.71}}, "values": {"migration barrier, eV": {"r²SCAN": 3.99, "PBEsol": 4.24, "RPBE": 3.72, "optB86b-vdW": 4.04}, "solution energy, eV": {"r²SCAN": 3.55, "PBEsol": 3.23, "RPBE": 3.73, "optB86b-vdW": 3.24}, "highest saddle over the guest's own element, eV": {"r²SCAN": 7.54, "PBEsol": 7.47, "RPBE": 7.45, "optB86b-vdW": 7.28}, "directions": "That barrier is for travel within the (0 0 1) plane or any equivalent.", "migration barrier in all three dimensions (an upper bound), eV": {"r²SCAN": 6.24, "PBEsol": 6.26, "RPBE": 5.76, "optB86b-vdW": 6.13}, "agreement": "r²SCAN, PBEsol, RPBE and optB86b-vdW put the migration barrier from 3.72 to 4.24 eV, a spread of 13% of r²SCAN's value."}, "rates": {"about": "Each is log₁₀ of a rate in s⁻¹, as ν exp(−E/kT) with that functional's energy. ν is 3.5 THz, the frequency in a sine-shaped well of the limiting hop's r²SCAN height, length and mass. That leaves out the entropy and the number of equivalent hops, which can add two or more decades, and an error of 0.1 eV is 0.75 decades at 400 °C.", "one interstitial's passages over the highest saddle": {"100 °C": {"r²SCAN": -41.3, "PBEsol": -44.8, "RPBE": -37.7, "optB86b-vdW": -42.1}, "400 °C": {"r²SCAN": -17.3, "PBEsol": -19.2, "RPBE": -15.3, "optB86b-vdW": -17.7}, "800 °C": {"r²SCAN": -6.2, "PBEsol": -7.4, "RPBE": -4.9, "optB86b-vdW": -6.5}}}, "the lowest form, in r²SCAN": {"form": "The guest lies off the sites, 2.0 Å from the nearest.", "guest's nearest atoms' distances, Å": {"N": [2.12, 2.13, 2.17, 2.2, 2.27, 2.27], "Ta": [2.66]}, "guest's Bader charge, e": 1.4, "guest's Bader volume, Å³": 11.9, "guest's moment, μB": 0.0, "relaxation volume, Å³": 7.9, "atoms around the guest (x y z from it, Å)": "N 0.63 1.41 -1.45; N 1.55 -0.08 1.45; N 0.61 -1.62 -1.32; N -1.10 1.40 1.29; N -1.92 -0.09 -1.21; N -1.08 -1.58 1.24; Ta 2.25 1.42 0.01; Ta 2.33 -1.51 -0.01; Ta -0.15 2.84 0.02; Ta 1.45 -0.10 -2.73; Ta 0.63 1.39 2.74; Ta 0.63 -1.56 2.71; Ta -0.24 -3.20 0.04; Ta -1.11 1.37 -2.70; Ta -1.10 -1.57 -2.66; Ta -1.92 -0.09 2.66; Ta -2.98 1.50 -0.02; Ta -2.98 -1.66 0.00; N 3.13 -0.10 -1.34"}, "the highest saddle, in r²SCAN": {"on a hop in which": "an atom of Ta moves 2.77 Å", "guest's nearest atoms' distances, Å": {"N": [2.19, 2.19, 2.2, 2.21, 2.23, 2.24], "Ta": [2.73, 2.75, 2.77]}, "guest's Bader charge, e": 1.46, "guest's Bader volume, Å³": 12.1, "guest's moment, μB": 0.01, "relaxation volume, Å³": 14.9, "atoms around the guest (x y z from it, Å)": "N -0.73 -1.53 1.39; N 0.95 1.41 -1.38; N -0.73 1.47 1.46; N -1.69 -0.08 -1.42; N 0.98 -1.52 -1.30; N 1.85 -0.06 1.26; Ta -2.34 1.41 0.02; Ta -2.30 -1.51 0.04; Ta 0.10 2.77 -0.04; Ta 2.62 -1.73 0.07; Ta -1.54 -0.03 2.75; Ta -0.76 1.38 -2.74; Ta -0.74 -1.59 -2.64; Ta 1.03 1.44 2.67; Ta 0.99 -1.51 2.68; Ta 1.79 -0.09 -2.71"}, "path": {"about": "Energies here are r²SCAN's with the quicker settings, over form A, which is the lowest with the final ones. These hops can be repeated without end in this periodic cell, if perhaps not in an endless crystal, and each round advances the guest by 4.49 Å along [1 -1 0] on average.", "forms": {"A": {"energy, eV": 0.0, "form": "The guest lies off the sites, 2.0 Å from the nearest."}, "B": {"energy, eV": 0.02, "form": "The guest is on a site of Ta, 0.16 Å from its centre. An atom of Ta (2.6 Å from the guest) lies off the sites, 2.14 Å from an atom of N."}, "C": {"energy, eV": 0.65, "form": "The guest lies off the sites, 2.01 Å from the nearest. Empty or shared site: Ta (3.0 Å from the guest). An atom of Ta (5.1 Å from the guest) lies off the sites, 2.09 Å from an atom of N."}, "D": {"energy, eV": 0.64, "form": "The guest lies off the sites, 2.08 Å from the nearest. Empty or shared sites: Ta (3.0 Å from the guest), Ta (3.1 Å from the guest). An atom of Ta (5.1 Å from the guest) lies off the sites, 2.06 Å from an atom of N. An atom of Ta (5.2 Å from the guest) lies off the sites, 2.1 Å from an atom of N."}, "E": {"energy, eV": 1.37, "form": "The guest lies off the sites, 2.03 Å from the nearest. Empty or shared sites: Ta (3.1 Å from the guest), Ta (5.8 Å from the guest). An atom of Ta (5.0 Å from the guest) lies off the sites, 1.94 Å from an atom of N. An atom of Ta (5.2 Å from the guest) lies off the sites, 1.98 Å from an atom of N."}}, "hops": [{"from": "B", "to": "C", "in which": "the guest moves 3.07 Å", "top, eV": 4.02}, {"from": "C", "to": "D", "in which": "an atom of Ta moves 2.77 Å", "top, eV": 4.08}, {"from": "D", "to": "E", "in which": "an atom of Ta moves 2.56 Å", "top, eV": 3.61}, {"from": "E", "to": "C", "in which": "an atom of Ta moves 2.65 Å", "top, eV": 3.46}, {"from": "C", "to": "B", "in which": "the guest moves 3.07 Å", "top, eV": 4.02}]}, "notes_on_the_results": {"doubts": ["In r²SCAN this ideal crystal would gain by forming vacancies at any chemical potentials, so a real one probably differs from it, and nothing is given for an equilibrium."]}, "run_times": ["r²SCAN relaxation of the perfect supercell, in our DFT code (176 atoms): 78 s on 16 vCPUs (AMD EPYC).", "r²SCAN single points at the full cutoff, on the fine mesh with a search for lower electronic states, and on the coarse mesh, in our DFT code (176 atoms): 936 s on 32 vCPUs (Intel Xeon).", "single points in PBEsol, RPBE, optB86b-vdW, in our DFT code (176 atoms): 136 s on 8 vCPUs (AMD EPYC).", "relaxations of a reference crystal or molecule in each functional, in our DFT code, 8 runs (1 to 22 atoms): 5 to 45 s each on 8 vCPUs (AMD EPYC).", "a search for forms and paths with the learned potential PET-MAD-S 1.6, which only proposes structures (177 atoms): 10,815 s on 8 vCPUs (AMD EPYC).", "a stretch of the search for the lowest path, which is many r²SCAN relaxations and elastic bands, in our DFT code, 21 runs (177 atoms): 3 to 5,985 s each on 16 vCPUs (AMD EPYC, AMD EPYC 9755, Intel Xeon).", "a search for forms and paths with the learned potential PET-OMat-S 1.0, which only proposes structures (177 atoms): 5,215 s on 8 vCPUs (AMD EPYC).", "a stretch of the search for the lowest path, which is many r²SCAN relaxations and elastic bands, in our DFT code (177 atoms): 500 s on one H100.", "r²SCAN single points at the full cutoff, on the fine mesh with a search for lower electronic states, and on the coarse mesh, in our DFT code, 6 runs (177 atoms): 35 to 74 s each on one H100.", "single points in PBEsol, RPBE, optB86b-vdW, in our DFT code (177 atoms): 72 s on one H100.", "single points in HSE06, in our DFT code (177 atoms): 136 s on one H100."]}